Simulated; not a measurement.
{"material": "amorphous Si₅₃Mg₃₂Al₁₅ oxide", "family": "silicate, aluminate and oxynitride glasses", "design": {"Al": 15, "Mg": 32, "Sr": 0, "La": 0, "Y": 0, "Sc": 0, "Ta": 0, "Ti": 0, "nitrogen": 0}, "nominal_atomic_percent": {"Si": 20.34, "Mg": 12.28, "Al": 5.76, "O": 61.61}, "method": "One small cell of this glass, which a learned potential quenched from the melt. r²SCAN in the DFT code relaxed the atoms without spin, in a cell whose volume the potential had set, and HSE06 was run on the result. A gap lies between a cell's highest filled and lowest empty levels at Γ, so tail and defect states count. The formation energy is from the elements' crystals and O₂ and N₂ molecules, with no correction. The quench is many orders of magnitude faster than any real melt's, and the glass has no hydrogen or pores, so a deposited film may be denser or lighter. This composition may crystallise or unmix when it is really melted.", "check_against_measurements": "None of these values has been checked against measurements.", "atoms_in_the_cell": {"Al": 6, "Mg": 9, "O": 50, "Si": 16}, "shows_crystalline_order": false, "formation_energy_ev_per_atom": -2.949, "r2scan_gap_ev": 4.023, "hse06_gap_ev": 5.117, "relaxation": {"converged": true, "steps": 6, "energy_change_ev": -0.096, "largest_force_left_ev_per_angstrom": 0.018}, "structure_from_the_learned_potential": {"cubic_cell_side_angstrom": 10.204, "positions_angstrom": {"Al": [[2.156, 1.159, 1.571], [5.029, 0.569, 6.912], [10.119, 10.131, 5.636], [3.81, 3.226, 6.542], [7.371, 1.005, 4.373], [9.074, 5.464, 5.193]], "Mg": [[6.776, 9.935, 10.06], [0.925, 7.71, 1.629], [8.495, 3.323, 9.233], [6.869, 6.947, 9.973], [1.148, 4.492, 6.816], [4.369, 1.329, 9.584], [7.756, 0.338, 7.461], [8.629, 5.013, 1.486], [5.463, 2.933, 4.158]], "O": [[4.585, 6.412, 3.532], [3.218, 4.615, 7.585], [4.257, 2.009, 7.715], [7.565, 3.378, 7.318], [2.241, 3.318, 5.623], [4.044, 1.82, 5.106], [2.259, 1.91, 3.158], [6.94, 7.816, 3.887], [6.035, 1.507, 0.379], [5.094, 7.771, 5.679], [9.019, 1.34, 6.259], [7.514, 2.775, 4.752], [1.832, 6.817, 3.502], [0.82, 1.543, 0.461], [6.023, 0.194, 8.339], [7.925, 8.448, 9.191], [4.242, 4.989, 10.055], [3.451, 10.176, 1.005], [7.86, 3.249, 1.157], [3.038, 4.877, 2.118], [8.277, 5.363, 9.61], [5.329, 4.039, 5.881], [0.118, 9.403, 9.619], [5.303, 3.568, 1.985], [9.358, 9.28, 7.122], [6.469, 1.529, 2.944], [9.665, 3.882, 5.734], [7.296, 6.5, 1.597], [6.442, 0.472, 5.756], [4.677, 8.942, 3.12], [7.542, 5.633, 6.013], [0.927, 9.757, 2.214], [0.184, 4.401, 8.595], [1.379, 0.851, 5.441], [2.571, 7.409, 5.985], [8.765, 1.33, 9.116], [8.775, 5.807, 3.498], [5.849, 5.271, 8.123], [3.788, 9.534, 7.041], [4.036, 7.058, 8.125], [8.773, 0.255, 1.286], [3.265, 2.557, 0.647], [5.551, 8.525, 0.598], [0.177, 6.039, 0.725], [3.164, 7.54, 1.517], [0.428, 6.112, 5.653], [9.189, 8.167, 2.491], [8.938, 0.194, 3.968], [10.113, 7.056, 8.465], [0.42, 8.621, 4.854]], "Si": [[9.881, 5.722, 9.391], [8.51, 2.83, 6.023], [9.557, 9.779, 2.575], [3.916, 3.947, 1.096], [2.382, 1.886, 4.758], [5.324, 7.782, 4.086], [4.238, 5.476, 8.487], [6.553, 4.651, 6.788], [6.518, 2.439, 1.574], [3.197, 6.361, 2.697], [9.784, 0.664, 10.194], [4.26, 8.849, 1.505], [3.867, 7.98, 6.758], [1.297, 7.321, 5.027], [9.426, 8.52, 8.554], [7.984, 7.118, 2.887]]}}, "structure_relaxed_by_dft": {"cubic_cell_side_angstrom": 10.204, "positions_angstrom": {"Al": [[2.207, 1.236, 1.532], [5.023, 0.574, 6.884], [10.128, 10.125, 5.65], [3.804, 3.212, 6.524], [7.376, 0.998, 4.355], [9.086, 5.459, 5.224]], "Mg": [[6.8, 9.963, 10.044], [0.915, 7.73, 1.599], [8.479, 3.296, 9.241], [6.898, 6.962, 10.013], [1.155, 4.463, 6.846], [4.417, 1.335, 9.534], [7.737, 0.311, 7.435], [8.639, 5.009, 1.494], [5.45, 2.891, 4.156]], "O": [[4.548, 6.457, 3.566], [3.21, 4.608, 7.579], [4.286, 2.023, 7.697], [7.549, 3.349, 7.302], [2.239, 3.316, 5.608], [4.032, 1.802, 5.116], [2.264, 1.934, 3.138], [6.915, 7.818, 3.9], [6.049, 1.535, 0.361], [5.11, 7.821, 5.706], [9.025, 1.333, 6.269], [7.525, 2.769, 4.736], [1.806, 6.808, 3.502], [0.824, 1.529, 0.468], [6.01, 0.19, 8.321], [7.932, 8.443, 9.212], [4.252, 5.028, 10.043], [3.469, 0.003, 1.006], [7.886, 3.24, 1.173], [3.053, 4.901, 2.11], [8.269, 5.352, 9.628], [5.324, 4.026, 5.845], [0.131, 9.379, 9.623], [5.321, 3.584, 1.972], [9.349, 9.268, 7.131], [6.462, 1.529, 2.932], [9.666, 3.871, 5.751], [7.28, 6.456, 1.629], [6.441, 0.459, 5.728], [4.663, 8.976, 3.145], [7.544, 5.617, 6.028], [0.918, 9.697, 2.235], [0.172, 4.396, 8.607], [1.388, 0.835, 5.42], [2.593, 7.405, 5.973], [8.758, 1.298, 9.139], [8.777, 5.822, 3.533], [5.829, 5.246, 8.088], [3.757, 9.555, 7.044], [4.04, 7.069, 8.128], [8.786, 0.25, 1.29], [3.29, 2.595, 0.613], [5.564, 8.552, 0.626], [0.157, 6.058, 0.713], [3.161, 7.57, 1.533], [0.443, 6.1, 5.696], [9.133, 8.16, 2.47], [8.94, 0.185, 3.966], [10.091, 7.038, 8.447], [0.413, 8.597, 4.88]], "Si": [[9.863, 5.717, 9.384], [8.509, 2.815, 6.017], [9.555, 9.756, 2.575], [3.94, 3.981, 1.087], [2.386, 1.882, 4.742], [5.304, 7.817, 4.112], [4.232, 5.477, 8.461], [6.539, 4.62, 6.766], [6.536, 2.44, 1.565], [3.184, 6.388, 2.706], [9.798, 0.642, 10.196], [4.266, 8.884, 1.522], [3.866, 8.007, 6.768], [1.297, 7.307, 5.04], [9.423, 8.508, 8.56], [7.958, 7.102, 2.908]]}}, "run_times": ["a learned potential's quench at 7 K/ps in LAMMPS, 4 melts to a run, 4 runs (399 to 401 atoms): 3,606 to 3,972 s each on 4 vCPUs (AMD EPYC).", "a learned potential's quench of 6 small cells in LAMMPS (78 atoms): 315 s on 4 vCPUs (AMD EPYC).", "r²SCAN relaxation, 6 runs (78 to 81 atoms): 30 to 50 s each on 16 vCPUs (Intel Xeon).", "r²SCAN single point, 6 runs (78 to 81 atoms): 8 to 13 s each on 16 vCPUs (Intel Xeon).", "HSE06 single point, 6 runs (78 to 81 atoms): 18 to 32 s each on 16 vCPUs (Intel Xeon)."]}